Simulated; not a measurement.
{"formula": "FrKH2", "space_group": "R-3m", "property": "Bader charges", "method": {"name": "r²SCAN+rVV10, with Bader's analysis of the density", "program": "our DFT code", "known_error": "In our tests on over 100 crystals, our DFT code's and VASP's mean charges of an element differed by 0.01 e in the median, and by about 0.3 e at most, in perchlorates, where our DFT code's match a calculation with all the electrons."}, "notes": ["A Bader charge is not an oxidation state: in a salt it's usually smaller, and in an alloy it also counts how the atoms share the space.", "Our own script averages the atoms' charges, and gives any maximum of the density on a bond between two like atoms of a non-metal or metalloid to those atoms.", "The values leave out spin–orbit coupling.", "The remaining notes are on the crystal's structure and ground state.", "Nearly all the compounds of Fr from which the hull is built are copies of like elements' compounds, so a missing competing phase is likelier than usual.", "The gap in r²SCAN+rVV10 is typically 20 to 30% too narrow, by our tests."], "values": {"mean_charges_e": {"Fr": 0.74, "K": 0.8, "H": -0.77}, "mean_basin_volumes_Å3": {"Fr": 44.3, "K": 24.6, "H": 20.2}}, "structure": {"cell": {"a": 4.228, "c": 21.177}, "sites": [["Fr", "3a", 0, 0, 0], ["K", "3b", 0, 0, 0.5], ["H", "6c", 0, 0, 0.2388]], "relaxed_in": "r²SCAN+rVV10", "starting_structure": "a guess, made by putting other elements into another crystal's structure, with its cell estimated from like compounds, by learned potentials and a fit to DFT's volumes"}, "ground_state": {"method": "r²SCAN+rVV10", "program": "our DFT code", "energy_above_hull_meV_per_atom": 23, "magnetic_order": "none"}, "run_times": {"this_property": ["Our DFT code, r²SCAN+rVV10 single point with Bader charges (4 atoms, 392 k-points): 11 s on 4 vCPUs (Intel Xeon)."]}}